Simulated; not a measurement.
{"formula": "La3Ga4Ge", "space_group": "I4/mcm", "property": "plasma frequency and Fermi velocity", "method": {"name": "r²SCAN", "program": "The DFT code and BoltzTraP2 26.3.1", "known_error": "In our tests on 28 metals, its plasma frequencies missed the measured ones by 13% in the median and were mostly too high, most of all in the magnets Fe and FeSn, at 1.7 and 2.6 times the measured."}, "notes": ["BoltzTraP2 interpolated the bands from 834 irreducible k-points. The sums over the Fermi surface are at 300 K, without spin–orbit coupling. The plasma frequency is Drude's, unscreened. All electrons are taken to have one mean free path λ, which isn't calculated. Correlations that make electrons heavier are left out."], "values": {"plasma_frequency_eV": 2.77, "rms_fermi_velocity_1e5_m_per_s": 3.8, "resistivity_times_mean_free_path_1e-16_ohm_m2": 27.3, "lowest_plasma_frequency_eV": 2.57, "highest_plasma_frequency_eV": 2.86, "resistivity_times_mean_free_path_along_best_axis_1e-16_ohm_m2": 26.9, "resistivity_times_mean_free_path_along_worst_axis_1e-16_ohm_m2": 28.2}, "structure": {"cell": {"a": 8.236, "c": 11.733}, "sites": [["La", "4a", 0, 0, 0.25], ["La", "8h", 0.1617, 0.6617, 0], ["Ga", "16l", 0.1419, 0.6419, 0.2983], ["Ge", "4c", 0, 0, 0]], "relaxed_in": "r²SCAN", "starting_structure": "a guess, made by putting other elements into another crystal's structure, and relaxing or resizing it with learned potentials"}, "ground_state": {"method": "r²SCAN", "program": "dft", "energy_above_hull_meV_per_atom": 94, "magnetic_order": "none"}, "notes_on_the_results": {"notes": ["The plasma frequency is 2.86 eV in the ab plane and 2.57 along c, with a root mean square of 2.77. On their own k-mesh, these sums have 0.51 states per eV and atom at the Fermi level.", "The resistivity times λ is 26.9 × 10⁻¹⁶ Ω m² in the ab plane and 28.2 along c, with a harmonic mean of 27.3."]}, "run_times": {"this_property": ["r²SCAN single point with band energies, 9 runs (16 atoms, 5×5×5 k-mesh): from 15 s (bands at 27 k-points) to 89 s (bands at 834 k-points) on 16 vCPUs, summing to 7.0 min.", "BoltzTraP2, band interpolation and Boltzmann transport, 5 runs (16 atoms, 7 bands): from 3 s (27 irreducible k-points) to 11 s (834 irreducible k-points) on 4 vCPUs (AMD EPYC), summing to 28 s.", "Together these used 1.9 vCPU-hours."]}}